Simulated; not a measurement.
{"material": "Fm-3m PaN(100) on P2₁/c ZnAs₂(100)", "family": "metals on semiconductors and insulators", "design": {"substrate": "ZnAs2", "film": "PaN", "fit": 1}, "method": "One abrupt interface between two stoichiometric slabs in vacuum, at 0 K, with the film strained to the substrate. Indices are on the axes of each space group's standard setting. Each crystal was relaxed beforehand in r²SCAN+rVV10 in VASP. The learned potential PET-MAD ranked its faces and endings, and with D3 chose the arrangement, and but for magnetic metals and some other magnets set the film's thinning and inner displacements and each slab's far face, which DFT holds as they are. r²SCAN+rVV10 in our DFT code (PAW, 480 eV, dipole correction) relaxed up to 6 Å on each side of the interface, and the same atoms of each slab alone, for up to three pairs of endings. The values are those of the pair with the highest work of separation less the cost of its two cuts, which is the potential's less what the bare slabs gain in DFT. Band edges are those of the unstrained bulk crystals in HSE06, plus any spin–orbit shift from r²SCAN in VASP, lined up by the atoms' potentials in each slab's middle, and followed to the interface along any field there.", "check_against_measurements": {"summary": "The barriers were compared with published measurements on 249 pairs, whatever face was measured and with a pair's two barriers related by its measured gap, and were 0.45 eV off for electrons and 0.53 for holes (root mean square), with the largest misses on wide gaps. Their differences between two substrates under one metal beat predicting none, though for electrons only narrowly without the gaps of over 5 eV, but those between two metals on one substrate didn't: they were 0.44 eV off against 0.38, though 70% of those measured at 0.2 eV or more had the right sign. The works were compared with those of 62 pairs, mostly from liquid drops on ceramics or glass and then raised by 28% (the median by which the solid metals' calculated surface energies exceed their liquids' measured surface tensions), and were 0.76 J/m² too high on average, most of all on nitrides, SiC and diamond, and their differences were worse than predicting none (1.04 against 0.54 J/m²). The dipole is unchecked. Where two metals' barriers were calculated to differ by 0.65 eV or more, the measured difference was typically a third of that, so a ranking of metals is the calculation's, and may not hold in real contacts. The 25 electron barriers that were calculated at 0.6 eV or less, with 1.5 eV or more for holes, were 0.5 eV too low on average. About a fifth of the library was added after this comparison: most of its magnets, ordered alloys and semimetals, every crystal of over 24 atoms, and those with Pr, Nd or a noble gas. Eleven electron barriers with those metals, seven of them Cr's, were then 0.77 eV off, or 0.43 without Cr on BN, which was 2.2 eV too low. Three more were stopped unfinished.", "properties": {"electron barrier": {"bar": "missed, with an error in a change of substrate of 0.63 eV, against a bar of 0.40 and 1.31 for predicting no change", "least_change_taken_as_resolved": "0.65 eV"}, "hole barrier": {"bar": "missed, with an error in a change of substrate of 0.80 eV, against a bar of 0.40 and 1.71 for predicting no change", "least_change_taken_as_resolved": "0.8 eV"}}, "failed": {"a barrier's change between two metals on one substrate": "an error of 0.44 eV, against a bar of 0.40 and 0.38 for predicting no change", "work of separation": "an error in a change of 1.04 J/m², against a bar of 0.45 and 0.54 for predicting no change"}}, "known_limit": "Against measurements of liquid metals on crystals with a gap, this method's works of separation did worse than predicting no change. They are those of ideal, clean faces, and can be many times the measured ones, above all on diamond, SiC and nitrides.", "warnings": ["Nothing tests how far the two crystals would react in time, or whether this interface could be grown. Other faces, endings or oxygen contents can give very different values."], "caution": "Some of these results are doubtful; see the notes after them.", "substrate": {"formula": "ZnAs2", "space_group": "P2_1/c", "lattice_lengths_A": [9.262, 7.651, 7.978], "face": "(100)", "cells_in_the_ending": 1, "outer_planes_before_relaxing": "Zn₂As₂, As₄ at 1.3 Å, Zn₂As₂ at 2.8 Å", "on_the_relaxed_bare_face": "each element's outermost atom lies at a depth of 0.0 Å for As and 0.5 Å for Zn", "hse06_gap_eV": 0.88, "r2scan_rvv10_gap_without_spin_orbit_coupling_eV": 0.49, "spin_orbit_coupling_included": true, "bare_ionisation_energy_eV": 4.61, "bare_electron_affinity_eV": 3.73}, "film": {"formula": "PaN", "space_group": "Fm-3m", "lattice_lengths_A": [4.935, 4.935, 4.935], "face": "(100)", "cells_in_the_ending": 1, "outer_planes_before_relaxing": "PaN, PaN at 2.5 Å", "on_the_relaxed_bare_face": "each element's outermost atom lies at a depth of 0.0 Å for N and 0.1 Å for Pa", "note": "The lattice lengths are the unstrained crystal's, and the bare levels the strained film's.", "bare_work_function_eV": 2.68}, "fit": "5 cells of PaN(100) on 1 of ZnAs₂(100), with [031] along [010], in 61.0 Å² and 122 atoms; the film is strained by +2.2% and −1.9% in the plane and +0.1% along its normal", "values": {"electron_barrier_eV": 0.07, "hole_barrier_eV": 0.81, "work_of_separation_J_per_m2": 1.21, "shortest_distance_across_A": 2.07, "interface_dipole_eV": -1.12}, "standard_errors": {"electron_barrier_eV": 0.2, "hole_barrier_eV": 0.2, "interface_dipole_eV": 0.2}, "definitions": {"electron_barrier_eV": "The substrate's conduction edge less the Fermi level.", "hole_barrier_eV": "The Fermi level less the substrate's valence edge.", "work_of_separation_J_per_m2": "The energy to part the interface into two relaxed slabs, with the film still strained.", "shortest_distance_across_A": "The shortest distance between an atom of the substrate and one of the film.", "interface_dipole_eV": "How far joining raises the film's levels against the substrate's, from where a common vacuum level puts them.", "standard_errors": "Rough allowances for tied endings, a field in a slab, charge in r²SCAN's bands or a semimetal's gap on the k-mesh. They aren't statistical, and leave out the method's own error."}, "search": ["the learned potential PET-MAD, with D3's dispersion, relaxed 32 placings, and has a work of separation of 1.10 J/m² for this one", "ZnAs₂ ends, before relaxing and in one cell of its face, in Zn₂As₂, As₄ at 1.3 Å, Zn₂As₂ at 2.8 Å", "PaN ends, before relaxing and in one cell of its face, in PaN, PaN at 2.5 Å"], "other_endings": [], "bonding": "shortest distance across 2.07 Å (N–Zn, the film's atom first); contacts within 1.17 times their covalent radii and 0.7 Å of both atoms' shortest: N–Zn 3.3 per nm² at 2.07–2.09 Å, Pa–As 4.9 per nm² at 2.87–3.54 Å", "structure": {"cell_A": [[7.651, 0.0, 0.0], [0.0, 7.978, 0.0], [0.0, 0.0, 50.4]], "symbols": "Zn Zn As As As As As As Zn Zn As As As As Zn Zn As As As As As As Zn Zn Zn Zn As As As As As As Zn Zn As As As As Zn Zn As As As As As As Zn Zn Zn Zn As As As As As As Zn Zn As As As As Zn Zn As As As As As As Zn Zn Pa N Pa N Pa N Pa N Pa N Pa N Pa N Pa N Pa N Pa N Pa N Pa N Pa N Pa N Pa N Pa N Pa N Pa N Pa N Pa N Pa N Pa N Pa N Pa N Pa N", "substrate_atoms": 72, "positions_from_the_learned_potential_A": [[4.9, 4.98, 7.25], [6.58, 0.99, 7.25], [4.22, 0.97, 6.7], [7.25, 4.96, 6.7], [3.85, 2.94, 8.13], [7.62, 6.94, 8.13], [3.89, 7.01, 8.18], [7.59, 3.02, 8.18], [1.9, 6.97, 9.59], [1.92, 2.98, 9.59], [5.69, 3.0, 9.74], [5.79, 6.99, 9.75], [1.95, 4.98, 10.93], [1.87, 0.99, 10.93], [5.75, 1.01, 11.09], [5.72, 4.99, 11.09], [3.74, 1.01, 12.49], [0.09, 5.0, 12.49], [3.77, 4.97, 12.53], [0.06, 0.98, 12.53], [3.25, 6.99, 13.82], [0.57, 3.0, 13.82], [3.05, 2.98, 13.85], [0.77, 6.97, 13.85], [4.6, 6.98, 15.85], [6.88, 2.99, 15.85], [4.4, 2.98, 15.88], [7.08, 6.96, 15.88], [3.88, 4.99, 17.17], [7.59, 1.01, 17.17], [3.91, 0.97, 17.21], [7.57, 4.96, 17.21], [1.91, 0.99, 18.63], [1.92, 4.98, 18.63], [5.7, 4.98, 18.76], [5.77, 0.99, 18.76], [1.95, 6.98, 19.98], [1.88, 2.99, 19.98], [5.74, 2.99, 20.11], [5.73, 6.98, 20.11], [3.74, 3.01, 21.53], [0.09, 7.0, 21.53], [3.77, 6.97, 21.57], [0.06, 2.98, 21.57], [3.25, 1.01, 22.86], [0.57, 5.0, 22.86], [3.05, 4.98, 22.89], [0.77, 0.99, 22.89], [4.6, 1.0, 24.9], [6.88, 4.99, 24.9], [4.4, 4.97, 24.93], [7.08, 0.98, 24.93], [3.88, 6.99, 26.22], [7.59, 3.0, 26.22], [3.91, 2.97, 26.26], [7.57, 6.96, 26.26], [1.96, 3.04, 27.68], [1.87, 6.96, 27.67], [5.75, 6.96, 27.8], [5.72, 3.04, 27.8], [1.97, 1.0, 28.95], [1.88, 5.0, 29.11], [5.76, 5.0, 29.2], [5.71, 1.01, 28.99], [3.75, 5.43, 30.71], [0.03, 1.35, 30.44], [3.84, 0.66, 30.54], [0.05, 4.58, 30.75], [3.97, 3.02, 31.37], [7.49, 7.02, 31.38], [2.33, 7.23, 31.78], [1.47, 2.75, 31.76], [4.96, 6.61, 43.63], [4.18, 4.23, 43.7], [4.2, 4.22, 41.24], [4.96, 6.62, 41.34], [4.97, 6.61, 38.79], [4.2, 4.22, 38.79], [4.2, 4.21, 36.37], [4.97, 6.63, 36.2], [5.05, 6.6, 33.77], [4.22, 4.42, 34.1], [6.49, 3.42, 43.63], [5.71, 1.04, 43.7], [5.73, 1.02, 41.24], [6.49, 3.43, 41.34], [6.5, 3.42, 38.79], [5.73, 1.03, 38.79], [5.73, 1.03, 36.36], [6.48, 3.43, 36.2], [6.41, 3.44, 33.77], [5.73, 1.05, 33.99], [1.9, 5.02, 43.63], [1.12, 2.63, 43.7], [1.14, 2.62, 41.24], [1.9, 5.02, 41.34], [1.91, 5.02, 38.79], [1.14, 2.62, 38.79], [1.13, 2.61, 36.34], [1.9, 5.03, 36.21], [1.91, 5.0, 33.85], [1.04, 2.68, 33.91], [3.43, 1.83, 43.63], [2.65, 7.42, 43.7], [2.67, 7.41, 41.24], [3.43, 1.83, 41.34], [3.44, 1.82, 38.79], [2.67, 7.41, 38.79], [2.68, 7.41, 36.33], [3.43, 1.84, 36.26], [3.47, 1.73, 33.86], [2.75, 7.38, 33.92], [0.37, 0.23, 43.63], [7.24, 5.82, 43.7], [7.26, 5.81, 41.24], [0.37, 0.23, 41.34], [0.38, 0.23, 38.79], [7.26, 5.81, 38.79], [7.27, 5.82, 36.37], [0.37, 0.23, 36.25], [0.35, 0.32, 33.87], [7.22, 5.63, 34.09]], "relaxed_positions_A": [[4.9, 4.98, 7.25], [6.58, 0.99, 7.25], [4.22, 0.97, 6.7], [7.25, 4.96, 6.7], [3.85, 2.94, 8.13], [7.62, 6.94, 8.13], [3.89, 7.01, 8.18], [7.59, 3.02, 8.18], [1.9, 6.97, 9.59], [1.92, 2.98, 9.59], [5.69, 3.0, 9.74], [5.79, 6.99, 9.75], [1.95, 4.98, 10.93], [1.87, 0.99, 10.93], [5.75, 1.01, 11.09], [5.72, 4.99, 11.09], [3.74, 1.01, 12.49], [0.09, 5.0, 12.49], [3.77, 4.97, 12.53], [0.06, 0.98, 12.53], [3.25, 6.99, 13.82], [0.57, 3.0, 13.82], [3.05, 2.98, 13.85], [0.77, 6.97, 13.85], [4.6, 6.98, 15.85], [6.88, 2.99, 15.85], [4.4, 2.98, 15.88], [7.08, 6.96, 15.88], [3.88, 4.99, 17.17], [7.59, 1.01, 17.17], [3.91, 0.97, 17.21], [7.57, 4.96, 17.21], [1.91, 0.99, 18.63], [1.92, 4.98, 18.63], [5.7, 4.98, 18.76], [5.77, 0.99, 18.76], [1.95, 6.98, 19.98], [1.88, 2.99, 19.98], [5.74, 2.99, 20.11], [5.73, 6.98, 20.11], [3.74, 3.01, 21.53], [0.09, 7.0, 21.53], [3.77, 6.97, 21.57], [0.06, 2.98, 21.57], [3.25, 1.01, 22.86], [0.57, 5.0, 22.86], [3.05, 4.98, 22.89], [0.77, 0.99, 22.89], [4.6, 1.0, 24.9], [6.88, 4.99, 24.9], [4.4, 4.97, 24.93], [7.08, 0.98, 24.93], [3.88, 6.99, 26.22], [7.59, 3.0, 26.22], [3.91, 2.97, 26.26], [7.57, 6.96, 26.26], [1.93, 3.06, 27.7], [1.9, 6.92, 27.7], [5.73, 6.93, 27.79], [5.75, 3.05, 27.79], [1.97, 1.0, 28.93], [1.88, 4.99, 29.18], [5.75, 4.99, 29.25], [5.74, 1.0, 28.95], [3.77, 5.24, 30.74], [0.04, 1.11, 30.41], [3.84, 0.9, 30.48], [0.04, 4.76, 30.78], [3.86, 3.02, 31.72], [7.63, 7.01, 31.7], [2.42, 7.73, 32.19], [1.38, 2.28, 32.18], [4.95, 6.61, 43.95], [4.17, 4.22, 44.02], [4.19, 4.21, 41.57], [4.95, 6.61, 41.66], [4.95, 6.61, 39.12], [4.19, 4.21, 39.12], [4.18, 4.22, 36.69], [4.94, 6.58, 36.59], [5.05, 6.63, 34.17], [4.18, 4.38, 34.34], [6.48, 3.42, 43.95], [5.7, 1.03, 44.02], [5.72, 1.02, 41.57], [6.48, 3.42, 41.66], [6.48, 3.41, 39.12], [5.72, 1.02, 39.12], [5.72, 1.02, 36.7], [6.49, 3.43, 36.59], [6.39, 3.38, 34.17], [5.72, 1.02, 34.23], [1.89, 5.01, 43.95], [1.11, 2.63, 44.02], [1.12, 2.61, 41.57], [1.89, 5.02, 41.66], [1.89, 5.01, 39.12], [1.13, 2.62, 39.12], [1.12, 2.63, 36.67], [1.89, 5.01, 36.57], [1.89, 5.01, 34.15], [0.98, 2.73, 34.17], [3.42, 1.82, 43.95], [2.64, 7.41, 44.02], [2.65, 7.4, 41.57], [3.42, 1.82, 41.66], [3.42, 1.82, 39.12], [2.66, 7.4, 39.12], [2.66, 7.39, 36.67], [3.4, 1.8, 36.7], [3.46, 1.83, 34.3], [2.81, 7.28, 34.18], [0.36, 0.23, 43.95], [7.23, 5.82, 44.02], [7.25, 5.81, 41.57], [0.36, 0.23, 41.66], [0.36, 0.22, 39.12], [7.25, 5.81, 39.12], [7.25, 5.8, 36.69], [0.38, 0.24, 36.7], [0.32, 0.21, 34.3], [7.25, 5.63, 34.33]], "largest_force_eV_per_A": 0.049}, "notes_on_the_results": {"warnings": ["The Fermi level has reached r²SCAN's own conduction band, whose carriers hold it back, so the barriers are less sure. The edges are read just behind the relaxed atoms."]}, "run_times": ["structure search with the learned potential PET-MAD and D3 (122 atoms): 128 s on 16 vCPUs (AMD EPYC).", "r²SCAN+rVV10 potentials and edges of a bulk crystal in our DFT code (24 atoms): 14 s on 16 vCPUs (AMD EPYC).", "HSE06 band edges of a bulk crystal in our DFT code (24 atoms): 10 s on 60 vCPUs (AMD EPYC).", "r²SCAN+rVV10 relaxation of a slab in our DFT code, 4 runs (50 to 122 atoms): 519 to 4,147 s each on 16 vCPUs (Intel Xeon).", "r²SCAN+rVV10 single point of a slab in our DFT code, 2 runs (50 to 122 atoms): 264 to 3,338 s each on 16 vCPUs (Intel Xeon).", "r²SCAN+rVV10 relaxation of a slab in our DFT code (72 atoms): 57 s on 16 vCPUs (AMD EPYC).", "r²SCAN+rVV10 single point of a slab in our DFT code (72 atoms): 214 s on 16 vCPUs (Intel Xeon)."]}